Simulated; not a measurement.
{"series": "Adsorption of ethyl compounds, EtX, on hydroxylated wurtzite ZnO(0001), with 5.6 bridging OH per nm²", "what_changes": "the head group X", "about": "These values are gathered from the members' own records, and the series may have further members that aren't given here. A pair of members is compared in the methods that have both. The methods disagree on it if two put it in opposite orders, each by more than any stated margin, and it's otherwise too close to tell if one is within that margin. Signs are counted likewise. A percentage is null where the mean size is within the margin. Agreement between methods doesn't show that they're right.", "quantities": [{"quantity": "adsorption energy, in eV", "methods_and_checks": ["Plane-wave PAW DFT, with one adsorbate in a periodic slab's cell. A learned potential proposed the poses, r²SCAN+rVV10 relaxed the best, and the other functionals took its lowest structure, which they relaxed again on metals and left as it was elsewhere, so another form may be lower in them. Each value is for the lowest structure found in which the adsorbate stays whole, counted from the clean slab and the free adsorbate, and is negative for binding. A member that reacted in every start, or in effect in its lowest structure, is missing. Reactions weren't searched for and no barrier was calculated, so a member with no remark on a lower product may be only metastable too. Members can also differ in their cell, as each one's coverage shows, and unlike surfaces in their slab's thickness and in how fully they're ended."], "members": [{"member": "C2H6", "note": "0.9 per nm²; no bond to the surface; its class is unchecked against measurements", "r²SCAN+rVV10": -0.35, "rev-vdW-DF2": -0.24, "RPBE-D3": -0.39, "HSE06-D3": -0.33, "ωB97M-V": -0.35}, {"member": "EtOH", "note": "0.9 per nm²; O bonded to the surface's Zn at 2.04 Å, hydrogen-bonded, with 4 Zn–O bonds of the slab opened; the search also met a lower product of a reaction, at -1.39 eV in r²SCAN+rVV10; its class is unchecked against measurements", "r²SCAN+rVV10": -1.24, "rev-vdW-DF2": -1.13, "RPBE-D3": -1.36, "HSE06-D3": -1.25, "ωB97M-V": -1.11}, {"member": "EtSH", "note": "0.9 per nm²; S bonded to the surface's Zn at 2.44 Å, hydrogen-bonded, with 1 Zn–O bond of the slab opened; the search also met a lower product of a reaction, at -1.95 eV in r²SCAN+rVV10; its class is unchecked against measurements", "r²SCAN+rVV10": -0.7, "rev-vdW-DF2": -0.58, "RPBE-D3": -0.92, "HSE06-D3": -0.72, "ωB97M-V": -0.63}], "agreement": {"margin": 0.05, "all methods": {"on_each_member's_sign": {"agree": 3, "disagree": 0}, "on_each_pair's_order": {"agree": 3, "disagree": 0}}, "rev-vdW-DF2 against r²SCAN+rVV10": {"on_each_member's_sign": {"agree": 3, "disagree": 0}, "on_each_pair's_order": {"agree": 3, "disagree": 0}, "mean_difference": 0.113, "mean_absolute_difference_as_percent_of_the_mean_size": 14.8, "mean_absolute_difference_in_changes_between_members_as_percent_of_their_mean_size": 1.1}, "RPBE-D3 against r²SCAN+rVV10": {"on_each_member's_sign": {"agree": 3, "disagree": 0}, "on_each_pair's_order": {"agree": 3, "disagree": 0}, "mean_difference": -0.127, "mean_absolute_difference_as_percent_of_the_mean_size": 16.6, "mean_absolute_difference_in_changes_between_members_as_percent_of_their_mean_size": 20.2}, "HSE06-D3 against r²SCAN+rVV10": {"on_each_member's_sign": {"agree": 3, "disagree": 0}, "on_each_pair's_order": {"agree": 3, "disagree": 0}, "mean_difference": -0.00333, "mean_absolute_difference_as_percent_of_the_mean_size": 2.2, "mean_absolute_difference_in_changes_between_members_as_percent_of_their_mean_size": 4.5}, "ωB97M-V against r²SCAN+rVV10": {"on_each_member's_sign": {"agree": 3, "disagree": 0}, "on_each_pair's_order": {"agree": 3, "disagree": 0}, "mean_difference": 0.0667, "mean_absolute_difference_as_percent_of_the_mean_size": 8.7, "mean_absolute_difference_in_changes_between_members_as_percent_of_their_mean_size": 14.6}}}]}